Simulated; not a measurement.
{"material": "amorphous Ge₂₄As₁₉Si₁₃Se₃₄.₃Te₉.₇", "family": "chalcogenide glasses", "design": {"Ge": 24, "As": 19, "Sb": 0, "Si": 13, "Ga": 0, "chalcogens": {"Se": 78, "Te": 22}}, "nominal_atomic_percent": {"Ge": 24, "As": 19, "Si": 13, "Se": 34.32, "Te": 9.68}, "method": "One small cell of this glass, which a learned potential quenched from the melt. r²SCAN-D3 in the DFT code relaxed the atoms without spin, in a cell whose volume the potential had set, and HSE06 was run on the result. A gap lies between a cell's highest filled and lowest empty levels at Γ. The gap without tail states leaves about four orbitals per hundred atoms out of each band. The formation energy is from the elements' crystals, with no correction. The quench is many orders of magnitude faster than any real melt's, and the glass has no hydrogen or pores, so a deposited film may be denser or lighter. This composition may crystallise or unmix when it is really melted. In tests r²SCAN-D3 lowered the potential's resting cells by 20 to 75 meV/atom, so the potential's structures are approximate.", "check_against_measurements": "None of these values has been checked against measurements.", "atoms_in_the_cell": {"As": 14, "Ge": 19, "Se": 27, "Si": 10, "Te": 8}, "shows_crystalline_order": false, "formation_energy_ev_per_atom": -0.103, "r2scan_gap_ev": 0.718, "r2scan_gap_without_tail_states_ev": 1.469, "hse06_gap_ev": 1.05, "hse06_gap_without_tail_states_ev": 1.867, "relaxation": {"converged": true, "steps": 10, "energy_change_ev": -1.609, "largest_force_left_ev_per_angstrom": 0.045}, "structure_from_the_learned_potential": {"cubic_cell_side_angstrom": 13.132, "positions_angstrom": {"As": [[5.439, 8.801, 12.867], [9.969, 8.471, 5.077], [12.524, 5.902, 12.214], [3.184, 9.169, 0.79], [0.543, 7.951, 3.132], [3.314, 2.719, 3.989], [10.921, 6.203, 4.83], [11.786, 6.478, 2.46], [12.962, 8.273, 12.795], [3.719, 2.608, 6.432], [10.185, 2.892, 6.105], [8.402, 2.262, 4.548], [6.003, 12.504, 11.416], [2.514, 10.475, 11.924]], "Ge": [[12.775, 9.084, 6.809], [2.333, 5.001, 4.023], [6.216, 12.286, 8.859], [1.066, 5.16, 1.906], [10.473, 6.739, 11.023], [4.805, 2.452, 13.082], [12.429, 12.648, 9.994], [8.867, 12.9, 4.969], [8.715, 3.905, 7.848], [6.179, 2.071, 6.279], [7.55, 5.976, 7.269], [0.007, 7.134, 5.377], [12.526, 10.113, 3.256], [0.488, 9.203, 9.086], [2.552, 12.832, 12.521], [11.818, 8.885, 10.704], [11.606, 12.531, 0.848], [10.127, 4.584, 9.763], [2.018, 12.526, 4.389]], "Se": [[7.28, 7.272, 9.281], [11.51, 0.961, 2.91], [3.552, 0.036, 1.563], [9.11, 7.377, 12.915], [5.307, 5.387, 6.651], [7.034, 2.341, 8.511], [0.908, 2.933, 0.975], [7.393, 6.471, 3.528], [10.941, 11.016, 11.241], [8.165, 0.872, 1.01], [5.42, 3.552, 3.128], [1.266, 5.279, 6.112], [12.862, 11.119, 5.415], [2.816, 5.821, 0.303], [0.541, 11.427, 1.682], [12.183, 5.087, 8.526], [4.129, 0.905, 11.022], [6.689, 3.797, 12.119], [8.174, 10.853, 8.844], [6.375, 9.129, 5.987], [3.812, 6.88, 3.781], [1.357, 11.401, 9.245], [4.643, 10.039, 8.92], [3.508, 10.541, 4.21], [9.677, 4.023, 1.437], [10.464, 8.893, 7.388], [0.353, 0.564, 12.084]], "Si": [[5.507, 5.519, 4.358], [2.609, 3.676, 12.737], [9.558, 1.991, 2.465], [0.579, 5.621, 10.169], [10.914, 8.172, 0.935], [7.882, 7.501, 5.491], [8.571, 2.811, 12.942], [4.799, 10.466, 11.246], [6.733, 9.226, 8.263], [4.059, 10.973, 2.065]], "Te": [[2.03, 3.526, 10.274], [10.303, 2.365, 11.134], [2.282, 7.407, 9.564], [6.467, 10.46, 1.503], [10.251, 0.516, 7.154], [10.108, 10.275, 2.15], [6.282, 12.598, 5.893], [2.861, 0.208, 6.874]]}}, "structure_relaxed_by_dft": {"cubic_cell_side_angstrom": 13.132, "positions_angstrom": {"As": [[5.5, 8.772, 13.032], [10.06, 8.519, 5.136], [12.424, 5.874, 12.146], [3.151, 9.177, 0.703], [0.628, 8.039, 3.098], [3.535, 2.93, 3.804], [10.978, 6.199, 4.78], [11.945, 6.477, 2.466], [12.913, 8.233, 12.755], [3.918, 2.725, 6.236], [10.397, 2.542, 6.331], [8.617, 1.822, 4.793], [6.071, 12.524, 11.562], [2.556, 10.508, 11.873]], "Ge": [[12.756, 9.078, 6.852], [2.456, 5.159, 3.943], [6.065, 12.286, 8.964], [1.106, 5.116, 1.884], [10.495, 6.81, 10.913], [4.836, 2.501, 0.159], [12.409, 12.862, 9.911], [8.927, 12.473, 5.195], [8.792, 3.794, 7.808], [6.309, 1.86, 6.041], [7.687, 5.895, 7.097], [0.043, 7.181, 5.329], [12.446, 10.094, 3.241], [0.53, 9.328, 9.099], [2.554, 12.762, 12.743], [11.791, 9.051, 10.692], [11.644, 12.806, 0.731], [10.073, 4.61, 9.767], [1.729, 12.565, 4.167]], "Se": [[7.293, 7.101, 9.149], [11.545, 1.238, 2.82], [3.511, 13.072, 1.835], [9.073, 7.278, 12.834], [5.469, 5.358, 6.387], [6.946, 2.403, 8.355], [0.881, 3.009, 0.866], [7.536, 6.729, 3.416], [10.949, 11.206, 11.02], [8.174, 0.947, 1.026], [5.653, 3.715, 2.983], [1.426, 5.383, 6.048], [12.627, 11.1, 5.448], [2.688, 5.952, 0.306], [0.355, 11.356, 1.565], [12.152, 4.839, 8.532], [4.135, 0.859, 11.325], [6.586, 3.767, 11.993], [8.083, 10.773, 9.111], [6.34, 9.108, 6.054], [3.91, 7.009, 3.59], [1.189, 11.586, 8.991], [4.657, 9.87, 9.095], [3.043, 10.441, 4.281], [9.263, 4.186, 1.677], [10.526, 8.542, 7.49], [0.449, 0.612, 12.263]], "Si": [[5.656, 5.685, 4.14], [2.697, 3.765, 12.702], [9.484, 2.085, 2.545], [0.52, 5.551, 10.146], [10.885, 8.005, 0.854], [7.94, 7.605, 5.457], [8.421, 2.951, 13.027], [4.885, 10.488, 11.417], [6.739, 9.167, 8.337], [3.921, 10.821, 2.233]], "Te": [[2.213, 3.685, 10.211], [10.362, 2.596, 11.419], [2.19, 7.344, 9.515], [6.359, 10.319, 1.864], [10.063, 0.266, 7.563], [10.042, 9.965, 2.174], [6.248, 12.433, 5.593], [2.855, 0.417, 6.549]]}}, "run_times": ["a learned potential's quench at 0.5 K/ps in LAMMPS, 4 melts to a run, 4 runs (399 to 401 atoms): 6,719 to 6,916 s each on 4 vCPUs (AMD EPYC).", "a learned potential's quench of 6 small cells in LAMMPS (83 atoms): 254 s on 4 vCPUs (AMD EPYC).", "r²SCAN-D3 relaxation, 6 runs (78 to 84 atoms): 83 to 316 s each on 16 vCPUs (AMD EPYC, Intel Xeon).", "r²SCAN-D3 single point, 6 runs (78 to 84 atoms): 10 to 17 s each on 16 vCPUs (AMD EPYC, Intel Xeon).", "HSE06 single point, 6 runs (78 to 84 atoms): 31 to 65 s each on 16 vCPUs (AMD EPYC, Intel Xeon)."]}